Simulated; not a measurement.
{"formula": "Ti5RhIr6", "space_group": "Immm", "property": "orbital make-up of the electronic states", "method": {"name": "r²SCAN, with Löwdin's projections of the states", "program": "our DFT code", "known_error": "In our tests on 61 crystals, our DFT code and VASP agreed within 0.05 eV on a centre and 1 point on a share nine times in ten, but another choice of orbitals often changes a share by 10 to 60% of itself, and typically moves a centre by 0.1 eV, or by 0.3 for an early metal's d and 0.7 for a metal's p."}, "notes": ["Our DFT code projects the states on free atoms' orbitals, made orthogonal by Löwdin's method, and our own script averages over energy, so counts and shares are approximate.", "A shell's centre is the mean energy of the middle 80% of its filled states, over all its element's atoms, and its marks are the means around their 10% and 90% points. Its count includes its share of the bonds, so a formally empty shell has one too.", "Energies are from the Fermi level, and states are counted down to −12 eV, or −17 for Ti 3d. A shell may have gaps between its marks, so its centre is a mean and needn't be a level. Weight in a distant band can pull a mark far out, and the centre too.", "Densities of states are of both spins, and are converged to about 5%, except beside narrow peaks and in dips. Those at the Fermi level are averaged over about 0.1 eV, so beside a steep edge they take in its tail.", "The rest of the states lies in shells that aren't named, such as most elements' outer s, or in no orbital, as between the atoms. Most metals' empty p shells aren't projected on, so their neighbours' counts and shares take in part of that weight.", "These states are calculated without spin–orbit coupling, which would split Ir 5d."], "structure": {"cell": {"a": 4.097, "b": 7.024, "c": 12.259}, "sites": [["Ti", "2a", 0, 0, 0], ["Ti", "4i", 0, 0, 0.3601], ["Ti", "4j", 0.5, 0, 0.1841], ["Rh", "2d", 0.5, 0, 0.5], ["Ir", "4h", 0, 0.2816, 0.5], ["Ir", "8l", 0, 0.2318, 0.1684]], "relaxed_in": "r²SCAN", "starting_structure": "a guess, made by putting other elements into another crystal's structure, and relaxing or resizing it with learned potentials"}, "values": {"filled_shells": {"Ti 3d": {"electrons_per_atom": 2.8, "centre_eV": -3.08, "lower_mark_eV": -5.5, "upper_mark_eV": -0.7}, "Rh 4d": {"electrons_per_atom": 8.2, "centre_eV": -3.08, "lower_mark_eV": -5.4, "upper_mark_eV": -0.9}, "Ir 5d": {"electrons_per_atom": 8.0, "centre_eV": -3.58, "lower_mark_eV": -5.5, "upper_mark_eV": -1.5}}, "states_at_the_fermi_level_per_eV_per_atom": 0.46, "mean_states_per_eV_per_atom_in_ranges_from_the_fermi_level": {"−1.5 to 0 eV": 0.6, "−0.3 to 0 eV": 0.45, "0 to 0.3 eV": 0.47, "0 to 1.5 eV": 1.09}, "shares_at_the_fermi_level_percent": {"Ti 3d": 44, "Ir 5d": 30, "Rh 4d": 13, "the rest": 13}, "states_at_the_fermi_level_per_eV_per_atom_of_its_element": {"Ti 3d": 0.48, "Rh 4d": 0.73, "Ir 5d": 0.27}}, "ground_state": {"method": "r²SCAN", "program": "our DFT code", "energy_above_hull_meV_per_atom": 12, "magnetic_order": "none"}, "notes_on_the_results": {"notes": ["Within 1.5 eV of the Fermi level the density of states, per eV and atom and averaged over about 0.1 eV, is highest (1.66) at +1.35 eV. Within 1.5 eV of the Fermi level it is lowest (0.36) at −0.30 eV."]}, "run_times": {"this_property": ["Our DFT code, r²SCAN single point with density of states (12 atoms, 9×9×9 k-mesh, 17×17×17 k-mesh for the density of states): 67 s on 16 vCPUs (AMD EPYC)."]}}